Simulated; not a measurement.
{"material": "P-3m1 MgO₂H₂(0001) on P-3m1 HfS₂(0001)", "family": "junctions of semiconductors and insulators", "design": {"substrate": "HfS2", "film": "MgO2H2", "fit": 1}, "method": "One abrupt interface between two stoichiometric slabs in vacuum, at 0 K, with the film strained to the substrate. Indices are on the axes of each space group's standard setting. Each crystal was relaxed beforehand in r²SCAN+rVV10 in VASP. The learned potential PET-MAD ranked its faces and endings, and with D3 chose the arrangement, and but for magnetic metals and some other magnets set the film's thinning and inner displacements and each slab's far face, which DFT holds as they are. r²SCAN+rVV10 in our DFT code (PAW, 480 eV, dipole correction) relaxed up to 6 Å on each side of the interface, and the same atoms of each slab alone, for up to three pairs of endings. The values are those of the pair with the highest work of separation less the cost of its two cuts, which is the potential's less what the bare slabs gain in DFT. Band edges are those of the unstrained bulk crystals in HSE06, plus any spin–orbit shift from r²SCAN in VASP, lined up by the atoms' potentials in each slab's middle, and followed to the interface along any field there.", "check_against_measurements": {"summary": "The valence offsets were compared with published measurements on 103 pairs, whatever face was measured, and the conduction offsets on 40, many of them derived from measured gaps. They were 0.91 and 0.93 eV off (root mean square). Half of the valence offsets were within 0.38 eV, but 19 missed by over 1 eV, and the worst by 3.9 eV. Sorted afterwards, those with a face that is said to be made neutral by a partly filled plane, or with a warning of a field, did no better than predicting no change, and those with a gap of over 6 eV were about 1.2 eV off. The work and the dipole are unchecked. About a fifth of the library was added after this comparison: most of its magnets, ordered alloys and semimetals, every crystal of over 24 atoms, and those with Pr, Nd or a noble gas.", "properties": {"valence offset": {"bar": "missed, with a mean error in a change of 0.92 eV, against a bar of 0.35 and 1.76 for predicting no change", "least_change_taken_as_resolved": "0.95 eV"}, "conduction offset": {"bar": "missed, with a mean error in a change of 0.70 eV, against a bar of 0.35 and 1.42 for predicting no change", "least_change_taken_as_resolved": "0.95 eV"}}}, "warnings": ["Nothing tests how far the two crystals would react in time, or whether this interface could be grown. Other faces, endings or oxygen contents can give very different values."], "substrate": {"formula": "HfS2", "space_group": "P-3m1", "lattice_lengths_A": [3.63, 3.63, 5.885], "face": "(0001)", "cells_in_the_ending": 1, "outer_planes_before_relaxing": "S, Hf at 1.4 Å, S at 2.9 Å", "on_the_relaxed_bare_face": "each element's outermost atom lies at a depth of 0.0 Å for S and 1.4 Å for Hf", "hse06_gap_eV": 1.85, "r2scan_rvv10_gap_without_spin_orbit_coupling_eV": 1.33, "spin_orbit_coupling_included": true, "bare_ionisation_energy_eV": 6.81, "bare_electron_affinity_eV": 4.96}, "film": {"formula": "MgO2H2", "space_group": "P-3m1", "lattice_lengths_A": [3.12, 3.12, 4.574], "face": "(0001)", "cells_in_the_ending": 1, "outer_planes_before_relaxing": "H, O at 1.0 Å, Mg at 2.0 Å", "on_the_relaxed_bare_face": "each element's outermost atom lies at a depth of 0.0 Å for H, 1.0 Å for O and 2.0 Å for Mg", "note": "The lattice lengths are the unstrained crystal's, and the bare levels the strained film's.", "hse06_gap_eV": 6.54, "r2scan_rvv10_gap_without_spin_orbit_coupling_eV": 5.34, "spin_orbit_coupling_included": false, "bare_ionisation_energy_eV": 5.53, "bare_electron_affinity_eV": -1.01}, "fit": "4 cells of MgO₂H₂(0001) on 3 of HfS₂(0001), with [2-1-10] along [1-100], in 34.2 Å² and 116 atoms; the film is strained by +0.8% and +0.8% in the plane and −0.1% along its normal", "values": {"valence_offset_eV": 0.67, "conduction_offset_eV": 5.37, "work_of_separation_J_per_m2": 0.25, "shortest_distance_across_A": 2.4, "interface_dipole_eV": -0.6, "alignment": "staggered (type II), with the lower conduction edge in HfS₂ and the higher valence edge in MgO₂H₂"}, "standard_errors": {}, "definitions": {"valence_offset_eV": "The film's valence edge less the substrate's.", "conduction_offset_eV": "The film's conduction edge less the substrate's.", "work_of_separation_J_per_m2": "The energy to part the interface into two relaxed slabs, with the film still strained.", "shortest_distance_across_A": "The shortest distance between an atom of the substrate and one of the film.", "interface_dipole_eV": "How far joining raises the film's levels against the substrate's, from where a common vacuum level puts them."}, "search": ["the learned potential PET-MAD, with D3's dispersion, relaxed 32 placings, and has a work of separation of 0.49 J/m² for this one", "HfS₂ ends, before relaxing and in one cell of its face, in S, Hf at 1.4 Å, S at 2.9 Å", "MgO₂H₂ ends, before relaxing and in one cell of its face, in H, O at 1.0 Å, Mg at 2.0 Å"], "other_endings": [], "bonding": "shortest distance across 2.40 Å (H–S, the film's atom first); contacts within 1.17 times their covalent radii and 0.7 Å of both atoms' shortest: none", "structure": {"cell_A": [[0.0, 6.287, 0.0], [-5.445, -3.144, 0.0], [0.0, 0.0, 53.76]], "symbols": "S Hf S S Hf S S Hf S S Hf S S Hf S S Hf S S Hf S S Hf S S Hf S S Hf S S Hf S S Hf S H O Mg O H H O Mg O H H O Mg O H H O Mg O H H O Mg O H H O Mg O H H O Mg O H H O Mg O H H O Mg O H H O Mg O H H O Mg O H H O Mg O H H O Mg O H H O Mg O H H O Mg O H H O Mg O H", "substrate_atoms": 36, "positions_from_the_learned_potential_A": [[-1.82, 1.04, 6.63], [-3.64, -0.01, 8.06], [-3.63, 2.09, 9.5], [-1.81, 1.05, 12.51], [-3.63, 0.0, 13.94], [-3.63, 2.1, 15.38], [-1.81, 1.05, 18.39], [-3.63, 0.0, 19.83], [-3.63, 2.1, 21.26], [-1.81, 1.03, 24.26], [-3.63, -0.02, 25.67], [-3.63, 2.07, 27.13], [-3.63, 4.18, 6.63], [-0.01, 6.27, 8.06], [-0.0, 2.09, 9.5], [-3.63, -2.1, 12.51], [0.0, 0.0, 13.94], [-5.44, -1.05, 15.38], [-3.63, -2.1, 18.39], [0.0, 0.0, 19.83], [-5.44, -1.05, 21.26], [-3.63, 4.17, 24.26], [-0.0, 6.28, 25.69], [-5.44, -1.06, 27.14], [-0.0, 4.18, 6.63], [-1.82, 3.13, 8.06], [-1.82, 5.23, 9.5], [-0.0, 4.19, 12.51], [-1.81, 3.14, 13.94], [-1.81, 5.24, 15.38], [-0.0, 4.19, 18.39], [-1.81, 3.14, 19.83], [-1.81, 5.24, 21.26], [-0.0, 4.18, 24.26], [-1.81, 3.13, 25.69], [-1.82, 5.23, 27.14], [-2.72, 1.12, 47.13], [-2.73, 1.13, 46.18], [-4.54, 1.13, 45.16], [-3.63, 2.7, 44.12], [-3.63, 2.7, 43.16], [-2.73, 1.13, 42.54], [-2.73, 1.13, 41.57], [-4.54, 1.13, 40.54], [-3.64, 2.7, 39.51], [-3.64, 2.7, 38.54], [-2.73, 1.13, 37.97], [-2.73, 1.13, 37.0], [-4.54, 1.13, 35.97], [-3.64, 2.7, 34.94], [-3.64, 2.7, 33.97], [-2.73, 1.12, 33.35], [-2.72, 1.13, 32.39], [-4.54, 1.14, 31.31], [-3.63, 2.71, 30.36], [-3.63, 2.7, 29.4], [-2.72, 4.27, 47.13], [-2.73, 4.27, 46.18], [-4.54, -2.02, 45.16], [-3.63, -0.44, 44.12], [-3.63, -0.44, 43.16], [-2.73, 4.27, 42.54], [-2.73, 4.27, 41.57], [-4.54, -2.01, 40.54], [-3.64, -0.44, 39.51], [-3.64, -0.44, 38.54], [-2.73, 4.27, 37.97], [-2.73, 4.27, 37.0], [-4.54, -2.01, 35.97], [-3.64, -0.44, 34.94], [-3.63, -0.44, 33.97], [-2.72, 4.28, 33.35], [-2.72, 4.28, 32.39], [-4.54, -2.01, 31.32], [-3.63, -0.44, 30.33], [-3.63, -0.44, 29.37], [-5.44, -0.45, 47.13], [-0.0, 2.7, 46.18], [-1.82, 2.7, 45.16], [-0.91, 4.27, 44.12], [-0.91, 4.27, 43.16], [-0.0, 2.7, 42.54], [-0.0, 2.7, 41.57], [-1.82, 2.7, 40.54], [-0.91, 4.27, 39.51], [-0.91, 4.27, 38.54], [-0.0, 2.7, 37.97], [-0.0, 2.7, 37.0], [-1.82, 2.7, 35.97], [-0.91, 4.27, 34.94], [-0.91, 4.27, 33.97], [-5.44, -0.43, 33.35], [-5.44, -0.44, 32.39], [-1.82, 2.7, 31.32], [-0.9, 4.27, 30.34], [-0.91, 4.29, 29.38], [-5.44, 2.69, 47.13], [-0.0, 5.84, 46.18], [-1.82, -0.44, 45.16], [-0.91, 1.13, 44.12], [-0.91, 1.13, 43.16], [-0.0, 5.84, 42.54], [-0.0, 5.84, 41.57], [-1.82, -0.44, 40.54], [-0.91, 1.13, 39.51], [-0.91, 1.13, 38.54], [-0.0, 5.84, 37.97], [-0.0, 5.84, 37.0], [-1.82, -0.44, 35.97], [-0.91, 1.13, 34.94], [-0.91, 1.13, 33.97], [-0.01, 5.85, 33.35], [-0.0, 5.85, 32.39], [-1.82, -0.44, 31.31], [-0.91, 1.13, 30.34], [-0.91, 1.15, 29.38]], "relaxed_positions_A": [[-1.82, 1.04, 6.63], [-3.64, -0.01, 8.06], [-3.63, 2.09, 9.5], [-1.81, 1.05, 12.51], [-3.63, 0.0, 13.94], [-3.63, 2.1, 15.38], [-1.81, 1.05, 18.39], [-3.63, 0.0, 19.83], [-3.63, 2.1, 21.26], [-1.81, 1.04, 24.23], [-3.63, -0.02, 25.66], [-3.63, 2.07, 27.1], [-3.63, 4.18, 6.63], [-0.01, 6.27, 8.06], [-0.0, 2.09, 9.5], [-3.63, -2.1, 12.51], [0.0, 0.0, 13.94], [-5.44, -1.05, 15.38], [-3.63, -2.1, 18.39], [0.0, 0.0, 19.83], [-5.44, -1.05, 21.26], [-3.63, 4.17, 24.23], [-0.0, 6.28, 25.67], [-5.44, -1.06, 27.11], [-0.0, 4.18, 6.63], [-1.82, 3.13, 8.06], [-1.82, 5.23, 9.5], [0.0, 4.19, 12.51], [-1.81, 3.14, 13.94], [-1.81, 5.24, 15.38], [0.0, 4.19, 18.39], [-1.81, 3.14, 19.83], [-1.81, 5.24, 21.26], [-0.0, 4.18, 24.23], [-1.81, 3.13, 25.67], [-1.82, 5.23, 27.11], [-2.72, 1.13, 47.15], [-2.72, 1.13, 46.19], [-4.54, 1.13, 45.17], [-3.63, 2.7, 44.13], [-3.63, 2.7, 43.17], [-2.73, 1.13, 42.55], [-2.73, 1.13, 41.58], [-4.54, 1.13, 40.55], [-3.63, 2.71, 39.52], [-3.63, 2.7, 38.55], [-2.73, 1.13, 37.98], [-2.73, 1.13, 37.01], [-4.54, 1.13, 35.98], [-3.63, 2.71, 34.95], [-3.63, 2.71, 33.99], [-2.73, 1.13, 33.37], [-2.72, 1.13, 32.41], [-4.54, 1.14, 31.37], [-3.63, 2.71, 30.37], [-3.63, 2.72, 29.41], [-2.72, 4.27, 47.15], [-2.72, 4.27, 46.19], [-4.54, -2.01, 45.17], [-3.63, -0.44, 44.13], [-3.63, -0.44, 43.17], [-2.73, 4.27, 42.55], [-2.73, 4.28, 41.58], [-4.54, -2.01, 40.55], [-3.63, -0.44, 39.52], [-3.63, -0.44, 38.55], [-2.73, 4.27, 37.98], [-2.73, 4.28, 37.01], [-4.54, -2.01, 35.98], [-3.63, -0.44, 34.95], [-3.63, -0.44, 33.99], [-2.72, 4.28, 33.37], [-2.72, 4.28, 32.41], [-4.54, -2.01, 31.37], [-3.63, -0.44, 30.34], [-3.64, -0.44, 29.39], [-5.44, -0.45, 47.15], [-0.0, 2.7, 46.19], [-1.82, 2.7, 45.17], [-0.91, 4.27, 44.13], [-0.91, 4.27, 43.17], [-0.0, 2.7, 42.55], [-0.0, 2.7, 41.58], [-1.82, 2.71, 40.55], [-0.91, 4.28, 39.52], [-0.91, 4.28, 38.55], [-0.0, 2.7, 37.98], [-0.0, 2.7, 37.01], [-1.82, 2.71, 35.98], [-0.91, 4.28, 34.95], [-0.91, 4.28, 33.99], [-5.44, -0.44, 33.37], [-5.45, -0.44, 32.41], [-1.82, 2.71, 31.37], [-0.9, 4.27, 30.35], [-0.9, 4.27, 29.39], [-5.44, 2.7, 47.15], [-0.0, 5.85, 46.19], [-1.82, -0.44, 45.17], [-0.91, 1.13, 44.13], [-0.91, 1.13, 43.17], [-0.0, 5.85, 42.55], [-0.0, 5.85, 41.58], [-1.82, -0.44, 40.55], [-0.91, 1.13, 39.52], [-0.91, 1.13, 38.55], [-0.0, 5.85, 37.98], [-0.0, 5.85, 37.01], [-1.82, -0.44, 35.98], [-0.91, 1.13, 34.95], [-0.91, 1.13, 33.99], [-0.01, 5.85, 33.37], [-0.01, 5.85, 32.41], [-1.82, -0.44, 31.37], [-0.92, 1.13, 30.35], [-0.92, 1.14, 29.39]], "largest_force_eV_per_A": 0.015}, "run_times": ["structure search with the learned potential PET-MAD and D3 (116 atoms): 237 s on 16 vCPUs (Intel Xeon).", "r²SCAN+rVV10 potentials and edges of a bulk crystal in our DFT code, 2 runs (3 to 5 atoms): 3 to 5 s each on 16 vCPUs (AMD EPYC).", "HSE06 band edges of a bulk crystal in our DFT code, 2 runs (3 to 5 atoms): 7 to 8 s each on 16 vCPUs (AMD EPYC).", "r²SCAN+rVV10 relaxation of a slab in our DFT code, 3 runs (36 to 116 atoms): 23 to 502 s each on 16 vCPUs (AMD EPYC, Intel Xeon).", "r²SCAN+rVV10 single point of a slab in our DFT code, 3 runs (36 to 116 atoms): 21 to 134 s each on 16 vCPUs (AMD EPYC, Intel Xeon)."]}